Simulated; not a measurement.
{"property": "local vibrational modes of a defect", "host": "polar orthorhombic HfO₂", "formula": "HfO2", "defect": "C on a site of O paired with Si on a site of Hf", "symbol": "C_O–Si_Hf", "charge": "-2", "space_group_of_the_host": "Pca2_1", "series": ["Local modes of C on a site of O paired with another defect, in polar orthorhombic HfO₂", "Local modes of C_O–Si_Hf in polar orthorhombic HfO₂, by charge", "Local modes of C_O–Si_Hf(-2) across hosts"], "method": "Every value is calculated by DFT, and not measured, in the plane-wave PAW program VASP 6.6.1, and is in the meta-GGA r²SCAN unless it's under another method's name. The cell has 96 sites, on the lattice of r²SCAN in our DFT code, with one mean-value k-point, a cutoff of 500 eV and the PAW files C_GW_new, Hf_sv_GW, O_GW_new and Si. Its charge has a uniform background, and its forces no correction for that. Each run began with a rough one in PBEsol, from neutral atoms, whose mismatch in charge can set off a BRMIX warning there. The form and spin that it starts from were the lowest at this charge in HSE06, in a search of many sites, shapes and spins in our DFT code, on an earlier build, in which this charge is stable for some Fermi levels. That leaves out states whose carrier spreads into the host's bands. Such a search misses a lower form in about 4% of cases. r²SCAN relaxed that start, and moved each light atom (Si#2 and C#1) by ±0.02 Å along three axes. The other force constants began as the perfect supercell's in r²SCAN, with guessed springs for new bonds. Those that a local mode needs were then calculated, by further moves along it, until at least 95% of it lay along calculated moves. That analysis is by our own code. To compare methods, the screened hybrid HSE06 and the GGAs PBEsol and RPBE were each set to relax the defect in that cell, and to move it there along the highest of those modes, up to three (only the highest of a degenerate set), allowing for a small change in their shape. All keep that one lattice. Each method's own would change its values. There is no dispersion term, spin–orbit coupling, temperature or zero-point expansion of the lattice.", "lab_check": "For modes of heavier atoms, r²SCAN passed a check against 45 measured lines in semiconductors, with none in an oxide. It found no mode for one. Its harmonic values of the rest were 2.0% off on average and 9% at worst, and its changes between defects in one host were 8% off, with the right sign in 269 of the 270 that were over 3%. HSE06 was about 2% off, and PBEsol and RPBE 3 to 4% too low. Over both H and heavier atoms, 45 isotope shifts were 4.6% off. Most of the measured lines were read in abstracts, reviews and tables, and no mode in a gap of the host's bands was among them.", "known_error": "In 95 defects in oxides, nitrides and other crystals with wide gaps, a cell of about twice this size changed local modes by 0.5% on average and 2.6% at most, but for one that relaxed otherwise. A 2×2×2 k-mesh changed those of about 120 defects by 0.2% on average and 3% at most. Harder PAW files at 950 eV changed 115 defects' modes by 0.5% on average and 7% at most. Moving every atom changed three defects' by at most 0.2%. A mode near a band's edge can count as local in one cell and not in another, and one can be missed if it's weakly localised, above all in a gap, or if it lies mostly on a displaced neighbour. Under 1,000 cm⁻¹ HSE06's values, which come from its forces, are now and then rough. ", "definitions": "A local mode here lies outside the perfect crystal's phonon bands (over 1% above their top, or in a gap and 2.5% clear of them), and has at least 30% of its kinetic energy on the light atoms and their neighbours. The defect's other atoms may have modes of their own, which are given apart, and only where they were calculated and lie over 2% above the bands. The point group is that of the atoms within about 3 Å of the defect, to 0.05 Å. Modes that it makes degenerate are given as one, at their mean, since the cell's shape and its k-points can split them, and can lower the point group too. Wavenumbers are harmonic unless they're called anharmonic, and are for each element's commonest isotope. Whether a mode shows in infrared absorption or Raman scattering isn't calculated. A light atom's force constants and own wavenumbers are with every other atom held, along its three principal axes, and aren't lines of a spectrum. Its quartiles are those of the wavenumbers among which its kinetic energy along that axis is shared once all atoms move. Inside the host's bands these are rough, since they rest mostly on the perfect crystal's force constants, and are no sharp lines. A small v is a vacancy.", "structure_in_r²SCAN": {"shape": "One C lies 0.34 Å from a 4-fold site of O, with 1 Si at 1.85 Å, 3 Hf at 2.20 to 2.27 Å and 5 O at 2.63 to 2.78 Å. One Si lies 0.61 Å from a 7-fold site of Hf, with 3 O at 1.69 to 1.80 Å and 1 C at 1.85 Å. Those two atoms are 1.85 Å apart.", "point_group": "C1", "atoms_Å": {"C#1": "0.000 0.000 0.000", "Si#2": "-1.175 -1.254 -0.679", "O#3": "-0.378 -2.439 -1.582", "O#4": "-1.784 -1.901 0.769", "O#5": "-2.712 -1.591 -1.553", "Hf#6": "-0.914 1.446 1.384", "Hf#7": "1.302 1.465 -1.047", "Hf#8": "1.641 -0.749 1.381", "O#9": "-2.609 0.620 0.322", "O#10": "0.489 0.378 -2.556"}, "largest_force_left_eV/Å": 0.003}, "electrons_in_r²SCAN": {"net_spin_μB": 0, "least_gap_within_one_spin_at_the_k_point_eV": 2.87, "energies_of_other_net_spins_above_it_unrelaxed_eV": {"2 μB": 2.81}}, "top_of_the_host's_phonon_bands_in_r²SCAN": "786 cm⁻¹, from the force constants of a perfect cell of 144 sites. Those lack the long-range field of the longest longitudinal optical waves, which may lie higher, or in a gap. Without that field a gap among the optical bands can also close, and a mode in it then isn't listed.", "local_modes": [{"r²SCAN_wavenumber_cm⁻¹": 854, "degeneracy": 1, "lies": "9% above the host's phonon bands", "motion": "It mainly stretches Si#2–C#1.", "shares_of_its_kinetic_energy": {"C#1": 0.76, "Si#2": 0.11}, "moves_for_a_longest_of_1": {"C#1": "0.62 0.74 0.26", "Si#2": "-0.11 -0.20 -0.11", "O#3": "-0.05 0.05 0.03", "O#4": "-0.05 -0.07 0.08", "O#10": "0.02 0.06 0.06"}, "changes_of_bonds_with_those_moves": {"Si#2–O#3": -0.22, "Si#2–O#5": -0.2, "C#1–Si#2": 1.24, "C#1–Hf#6": -0.39, "C#1–Hf#7": -0.74, "C#1–Hf#8": -0.37, "C#1–O#9": 0.43, "C#1–O#4": 0.96}, "isotopes_in_r²SCAN": [{"change": "³⁰Si in place of ²⁸Si at Si#2", "wavenumber_cm⁻¹": 851, "shift_cm⁻¹": -3.1}, {"change": "¹³C in place of ¹²C at C#1", "wavenumber_cm⁻¹": 831, "shift_cm⁻¹": -23.5}], "by_method_cm⁻¹": {"r²SCAN": 854, "HSE06": 858, "PBEsol": 834, "RPBE": 861}, "methods'_range_as_%_of_their_mean": 3.2}, {"r²SCAN_wavenumber_cm⁻¹": 810, "degeneracy": 1, "lies": "3% above the host's phonon bands, but so near them that the longest longitudinal optical waves, which the cell lacks, may reach it", "shares_of_its_kinetic_energy": {"O#3": 0.56, "Si#2": 0.15, "C#1": 0.04}, "moves_for_a_longest_of_1": {"C#1": "0.22 0.20 0.06", "Si#2": "-0.21 0.23 0.22", "O#3": "0.59 -0.69 -0.42", "O#4": "0.06 -0.11 0.05", "O#5": "-0.16 -0.01 -0.08", "O#9": "-0.05 0.08 -0.02", "O#10": "0.04 -0.05 -0.05"}, "changes_of_bonds_with_those_moves": {"Si#2–O#3": 1.37, "Si#2–O#4": -0.12, "Si#2–O#5": 0.15, "C#1–Si#2": 0.2, "C#1–Hf#7": -0.24, "C#1–Hf#8": -0.14, "C#1–O#9": 0.22, "C#1–O#4": 0.32}, "isotopes_in_r²SCAN": [{"change": "³⁰Si in place of ²⁸Si at Si#2", "wavenumber_cm⁻¹": 806, "shift_cm⁻¹": -3.8}, {"change": "¹³C in place of ¹²C at C#1", "wavenumber_cm⁻¹": 807, "shift_cm⁻¹": -2.6}, {"change": "¹⁸O in place of ¹⁶O at O#3", "no_value": "It then mixes with other modes, or no longer counts as local."}], "by_method_cm⁻¹": {"r²SCAN": 810, "HSE06": 815, "PBEsol": 776, "RPBE": 787}, "methods'_range_as_%_of_their_mean": 4.9}], "light_atoms_in_r²SCAN": [{"atom": "Si#2", "neighbours_Å": {"O#3": 1.69, "O#4": 1.699, "O#5": 1.8, "C#1": 1.847}, "principal_axes": [{"axis": "-0.46 0.15 0.88", "force_constant_eV/Å²": 31.1, "own_wavenumber_cm⁻¹": 550, "quartiles_cm⁻¹": [330, 470, 780]}, {"axis": "0.43 0.90 0.07", "force_constant_eV/Å²": 27.8, "own_wavenumber_cm⁻¹": 520, "quartiles_cm⁻¹": [350, 430, 560]}, {"axis": "0.78 -0.41 0.48", "force_constant_eV/Å²": 19.0, "own_wavenumber_cm⁻¹": 430, "quartiles_cm⁻¹": [290, 380, 500]}]}, {"atom": "C#1", "neighbours_Å": {"Si#2": 1.847, "Hf#6": 2.2, "Hf#7": 2.222, "Hf#8": 2.272, "O#10": 2.63, "O#9": 2.701, "O#4": 2.718}, "principal_axes": [{"axis": "-0.61 -0.74 -0.27", "force_constant_eV/Å²": 27.8, "own_wavenumber_cm⁻¹": 794, "quartiles_cm⁻¹": [850, 850, 850]}, {"axis": "-0.52 0.12 0.84", "force_constant_eV/Å²": 17.2, "own_wavenumber_cm⁻¹": 625, "quartiles_cm⁻¹": [550, 630, 710]}, {"axis": "-0.59 0.66 -0.46", "force_constant_eV/Å²": 13.4, "own_wavenumber_cm⁻¹": 552, "quartiles_cm⁻¹": [470, 560, 610]}]}], "bonds_by_method_Å": {"mean from Si#2 to O#3 and O#4": {"r²SCAN": 1.695, "HSE06": 1.691, "PBEsol": 1.71, "RPBE": 1.711}, "C#1–Si#2": {"r²SCAN": 1.847, "HSE06": 1.85, "PBEsol": 1.853, "RPBE": 1.842}}, "host_crystal": {"primitive_cell_Å": ["0.0000 5.0301 0.0000", "0.0000 0.0000 5.0588", "5.2461 0.0000 0.0000"], "supercell_matrices": {"96 sites": [[0, 0, 2], [1, 2, 0], [-2, 0, 1]]}}, "run_times": ["r²SCAN relaxation, force constants and local modes, in VASP, in the small cell (96 atoms): 5,397 s on 32 vCPUs (Intel Xeon).", "HSE06 relaxation and displacements, in VASP, in the small cell (96 atoms): 7,532 s on 32 vCPUs (Intel Xeon).", "PBEsol relaxation and displacements, in VASP, in the small cell (96 atoms): 1,166 s on 16 vCPUs (AMD EPYC).", "RPBE relaxation and displacements, in VASP, in the small cell (96 atoms): 1,536 s on 16 vCPUs (AMD EPYC).", "r²SCAN single point at another spin, in VASP, in the small cell (96 atoms): 268 s on 32 vCPUs (AMD EPYC)."]}